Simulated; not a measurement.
{"series": "Adsorption of the dimethylaminosilanes on fluorinated β-Ga₂O₃(010), with 2.9 terminal F and 8.7 bridging F per nm²", "what_changes": "the number of amino groups", "about": "These values are gathered from the members' own records, and the series may have further members that aren't given here. A pair of members is compared in the methods that have both. The methods disagree on it if two put it in opposite orders, each by more than any stated margin, and it's otherwise too close to tell if one is within that margin. Signs are counted likewise. A percentage is null where the mean size is within the margin. Agreement between methods doesn't show that they're right.", "quantities": [{"quantity": "adsorption energy, in eV", "methods_and_checks": ["Plane-wave PAW DFT, with one adsorbate in a periodic slab's cell. A learned potential proposed the poses, r²SCAN+rVV10 relaxed the best, and the other functionals took its lowest structure, which they relaxed again on metals and left as it was elsewhere, so another form may be lower in them. Each value is for the lowest structure found in which the adsorbate stays whole, counted from the clean slab and the free adsorbate, and is negative for binding. A member that reacted in every start, or in effect in its lowest structure, is missing. Reactions weren't searched for and no barrier was calculated, so a member with no remark on a lower product may be only metastable too. Members can also differ in their cell, as each one's coverage shows, and unlike surfaces in their slab's thickness and in how fully they're ended."], "members": [{"member": "SiH4", "note": "0.7 per nm²; H bonded to the surface's Ga at 1.82 Å; counted from a metastable form of the clean slab; its class is unchecked against measurements", "r²SCAN+rVV10": -0.64, "rev-vdW-DF2": -0.53, "RPBE-D3": -0.43, "HSE06-D3": -0.62, "ωB97M-V": -0.59}, {"member": "SiH3(NMe2)", "note": "0.7 per nm²; N bonded to the surface's Ga at 2.03 Å; counted from a metastable form of the clean slab; its class is unchecked against measurements", "r²SCAN+rVV10": -1.8, "rev-vdW-DF2": -1.49, "RPBE-D3": -1.22, "HSE06-D3": -1.67, "ωB97M-V": -1.71}, {"member": "SiH(NMe2)3", "note": "0.7 per nm²; N bonded to the surface's Ga at 2.00 Å; counted from a metastable form of the clean slab; its class is unchecked against measurements", "r²SCAN+rVV10": -2.97, "rev-vdW-DF2": -2.52, "RPBE-D3": -2.2, "HSE06-D3": -2.75, "ωB97M-V": -2.98}], "agreement": {"margin": 0.05, "all methods": {"on_each_member's_sign": {"agree": 3, "disagree": 0}, "on_each_pair's_order": {"agree": 3, "disagree": 0}}, "rev-vdW-DF2 against r²SCAN+rVV10": {"on_each_member's_sign": {"agree": 3, "disagree": 0}, "on_each_pair's_order": {"agree": 3, "disagree": 0}, "mean_difference": 0.29, "mean_absolute_difference_as_percent_of_the_mean_size": 16.1, "mean_absolute_difference_in_changes_between_members_as_percent_of_their_mean_size": 14.6}, "RPBE-D3 against r²SCAN+rVV10": {"on_each_member's_sign": {"agree": 3, "disagree": 0}, "on_each_pair's_order": {"agree": 3, "disagree": 0}, "mean_difference": 0.52, "mean_absolute_difference_as_percent_of_the_mean_size": 28.8, "mean_absolute_difference_in_changes_between_members_as_percent_of_their_mean_size": 24.0}, "HSE06-D3 against r²SCAN+rVV10": {"on_each_member's_sign": {"agree": 3, "disagree": 0}, "on_each_pair's_order": {"agree": 3, "disagree": 0}, "mean_difference": 0.123, "mean_absolute_difference_as_percent_of_the_mean_size": 6.8, "mean_absolute_difference_in_changes_between_members_as_percent_of_their_mean_size": 8.6}, "ωB97M-V against r²SCAN+rVV10": {"on_each_member's_sign": {"agree": 3, "disagree": 0}, "on_each_pair's_order": {"agree": 3, "disagree": 0}, "mean_difference": 0.0433, "mean_absolute_difference_as_percent_of_the_mean_size": 2.8, "mean_absolute_difference_in_changes_between_members_as_percent_of_their_mean_size": 4.3}}}]}